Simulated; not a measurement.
{"formula": "AuRhTe4", "space_group": "P2/m", "property": "plasma frequency and Fermi velocity", "method": {"name": "r²SCAN+rVV10", "program": "The DFT code and BoltzTraP2 26.3.1", "known_error": "In our tests on 28 metals, its plasma frequencies missed the measured ones by 13% in the median and were mostly too high, most of all in the magnets Fe and FeSn, at 1.7 and 2.6 times the measured."}, "notes": ["BoltzTraP2 interpolated the bands from 927 irreducible k-points. The sums over the Fermi surface are at 300 K, without spin–orbit coupling. The plasma frequency is Drude's, unscreened. All electrons are taken to have one mean free path λ, which isn't calculated. Correlations that make electrons heavier are left out."], "caution": "The crystal's structure or ground state is in some doubt; see the notes after the results.", "structure": {"cell": {"a": 5.271, "b": 4.034, "c": 7.429, "beta": 89.43}, "sites": [["Au", "1a", 0, 0, 0], ["Rh", "1f", 0, 0.5, 0.5], ["Te", "2m", 0.2855, 0, 0.6191], ["Te", "2n", 0.2277, 0.5, 0.1796]], "relaxed_in": "r²SCAN+rVV10", "starting_structure": "a guess, made by putting other elements into another crystal's structure, and relaxing or resizing it with learned potentials"}, "values": {"plasma_frequency_eV": 2.11, "rms_fermi_velocity_1e5_m_per_s": 4.44, "resistivity_times_mean_free_path_1e-16_ohm_m2": 51.2, "lowest_plasma_frequency_eV": 1.33, "highest_plasma_frequency_eV": 2.52, "resistivity_times_mean_free_path_along_best_axis_1e-16_ohm_m2": 37.7, "resistivity_times_mean_free_path_along_worst_axis_1e-16_ohm_m2": 124}, "ground_state": {"method": "r²SCAN+rVV10", "program": "dft", "energy_above_hull_meV_per_atom": 0, "magnetic_order": "none"}, "notes_on_the_results": {"notes": ["The plasma frequency is 2.52 eV along b, 2.30 at 18° from [101] and 1.33 at 2° from [10−1], with a root mean square of 2.11. On their own k-mesh, these sums have 0.23 states per eV and atom at the Fermi level.", "The resistivity times λ is 37.7 × 10⁻¹⁶ Ω m² along b, 41.7 at 17° from [101] and 124 at 2° from [10−1], with a harmonic mean of 51.2.", "The remaining notes are on the crystal's structure and ground state.", "Learned potentials relaxed some other structures of this formula and put them higher, and DFT didn't calculate them, so one may still be lower."]}, "run_times": {"this_property": ["r²SCAN+rVV10 single point with band energies, 5 runs (6 atoms, 280 k-points): from 12 s (bands at 140 k-points) to 22 s (bands at 927 k-points) on 16 vCPUs (AMD EPYC), summing to 84 s.", "BoltzTraP2, band interpolation and Boltzmann transport, 3 runs (6 atoms, 4 bands): from 4 s (140 irreducible k-points) to 8 s (927 irreducible k-points) on 4 vCPUs (AMD EPYC), summing to 17 s.", "Together these used 24 vCPU-minutes."]}}